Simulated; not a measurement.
{"formula": "La2Pt4In5", "space_group": "Fmmm", "property": "Bader charges", "method": {"name": "r²SCAN, with Bader's analysis of the density", "program": "our DFT code", "known_error": "In our tests on over 100 crystals, our DFT code's and VASP's mean charges of an element differed by 0.01 e in the median, and by about 0.3 e at most, in perchlorates, where our DFT code's match a calculation with all the electrons."}, "notes": ["Sites are numbered by element in the order of the structure's list, and are given only where an element's atoms differ by 0.05 e or more.", "A Bader charge is not an oxidation state: in a salt it's usually smaller, and in an alloy it also counts how the atoms share the space.", "Our own script averages the atoms' charges, and gives any maximum of the density on a bond between two like atoms of a non-metal or metalloid to those atoms.", "Electrons between the atoms, as in an electride, count as an atom's unless the density has a maximum there.", "The values leave out spin–orbit coupling."], "values": {"mean_charges_e": {"La": 1.63, "Pt": -1.18, "In": 0.29}, "charges_of_unlike_sites_e": {"In1": 0.3, "In2": 0.17, "In3": 0.41}, "mean_basin_volumes_Å3": {"La": 23.8, "Pt": 25.4, "In": 20.4}}, "structure": {"cell": {"a": 5.868, "b": 10.062, "c": 17.019}, "sites": [["La", "8i", 0, 0, 0.366], ["Pt", "16m", 0, 0.1464, 0.1327], ["In", "4a", 0, 0, 0], ["In", "8e", 0.25, 0.25, 0], ["In", "8f", 0.25, 0.25, 0.25]], "relaxed_in": "r²SCAN", "starting_structure": "a guess, made by putting other elements into a known structure and scaling its cell"}, "ground_state": {"method": "r²SCAN", "program": "our DFT code", "energy_above_hull_meV_per_atom": 141, "magnetic_order": "none"}, "run_times": {"this_property": ["Our DFT code, r²SCAN single point with Bader charges (11 atoms, 375 k-points): 49 s on 4 vCPUs (AMD EPYC)."]}}